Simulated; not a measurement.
{"formula": "Fr3K2AgSb2", "space_group": "R-3m", "property": "band gap", "method": {"name": "HSE06, without phonons or spin–orbit coupling, but for the values that name the coupling", "program": "dft", "known_error": "In our tests on 80 compounds of Cu or Ag, HSE06 missed the measured gap by 0.35 eV on average, and was usually too narrow."}, "notes": ["HSE06's band edges were sought on its k-mesh, at points where the ground state's bands lie at or near their edges, and where its own levels pointed to a narrower gap. So a place that symmetry doesn't fix is usually taken from those bands, and is only rough.", "The change that spin–orbit coupling makes to the gap is from HSE06 made self-consistent with it.", "Coordinates of k are in the reciprocal axes of the conventional cell.", "The remaining notes are on the crystal's structure and ground state.", "Nearly all the compounds of Fr from which the hull is built are copies of like elements' compounds, so a missing competing phase is likelier than usual."], "structure": {"cell": {"a": 6.275, "c": 29.444}, "sites": [["Fr", "3a", 0, 0, 0], ["Fr", "6c", 0, 0, 0.1374], ["K", "6c", 0, 0, 0.2852], ["Ag", "3b", 0, 0, 0.5], ["Sb", "6c", 0, 0, 0.4084]], "relaxed_in": "r²SCAN+rVV10", "starting_structure": "a guess, made by putting other elements into another crystal's structure, with its cell estimated from like compounds, by learned potentials and a fit to DFT's volumes"}, "values": {"band_gap_eV": 1.37, "gap_type": "indirect", "valence_top_at": "zone-boundary point k = (0, 0, 1.5)", "conduction_bottom_at": "Γ", "least_direct_gap_eV": 1.71, "least_direct_gap_at": "near k = (0, 0.01, 0.12)", "band_gap_with_spin_orbit_eV": 1.18, "least_direct_gap_with_spin_orbit_eV": 1.51}, "ground_state": {"method": "r²SCAN+rVV10", "program": "dft", "energy_above_hull_meV_per_atom": 0, "band_gap_eV": 1.24, "band_gap_with_spin_orbit_eV": 1.09, "magnetic_order": "none"}, "run_times": {"this_property": ["HSE06 single point with band energies (8 atoms, 49 k-points, bands at 7 k-points): 13 s on 32 vCPUs (AMD EPYC).", "HSE06 single point with band energies (8 atoms, 16 k-points, bands at 2 k-points): 18 s on 16 vCPUs (AMD EPYC).", "HSE06+SOC single point with band energies (8 atoms, 16 k-points, bands at 2 k-points): 4.4 min on 32 vCPUs (AMD EPYC).", "Together these used 2.5 vCPU-hours."]}}